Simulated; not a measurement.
{"step": "Ti(N(CH3)2)2Cl2* + H* → Ti(N(CH3)2)2Cl* + HCl*", "face": "C54-TiSi₂(111)", "method": "r²SCAN+rVV10 single points in two plane-wave PAW programs, our DFT code and VASP 6.6.1 (at 600 eV, mostly on its GW or hard potentials, with real-space projectors and from a rough start in RPBE), on a saddle and the minima on its two sides, as rev-vdW-DF2 made them from a learned potential's path. They share the slab of 72 atoms, the k-mesh and the smearing. Both values are without spin, so that they can be compared. rev-vdW-DF2 found no moment at the saddle, though r²SCAN may have a lower, magnetic state. The minima needn't be the lowest states of the reactants and products, and a star marks what is adsorbed. This tests the programs, and says nothing of the functional's own error.", "bonded": {"before": "Ti to 2 Si and 1 Ti; N to 1 Si (×2); H to 1 Si and 1 Ti", "top": "Ti to 3 Si and 1 Ti; N to 1 Si (×2)", "after": "Ti to 3 Si and 1 Ti; N to 1 Si (×2)"}, "top_above_the_minimum_before_it_eV": {"our DFT code": 1.933, "VASP": 1.928, "difference": "0.005 eV, 0.3% of their mean size"}, "top_above_the_minimum_after_it_eV": {"our DFT code": 0.456, "VASP": 0.462, "difference": "0.006 eV, 1.3% of their mean size"}, "run_times": ["r²SCAN+rVV10 single point on a slab in our DFT code, with a search for lower electronic states, 3 runs (94 atoms): 156 to 169 s each on 16 vCPUs (AMD EPYC)."]}